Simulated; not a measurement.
{"material": "Pm-3m RbMnF₃(100) on F-43m CdS(100)", "family": "junctions of semiconductors and insulators", "design": {"substrate": "CdS F-43m", "film": "RbMnF3", "fit": 1}, "method": "One abrupt interface between two stoichiometric slabs in vacuum, at 0 K, with the film strained to the substrate. Indices are on the axes of each space group's standard setting. Each crystal was relaxed beforehand in r²SCAN+rVV10 in VASP. The learned potential PET-MAD ranked its faces and endings, and with D3 chose the arrangement, and but for magnetic metals and some other magnets set the film's thinning and inner displacements and each slab's far face, which DFT holds as they are. r²SCAN+rVV10 in our DFT code (PAW, 480 eV, dipole correction) relaxed up to 6 Å on each side of the interface, and the same atoms of each slab alone, for up to three pairs of endings. The values are those of the pair with the highest work of separation less the cost of its two cuts, which is the potential's less what the bare slabs gain in DFT. Band edges are those of the unstrained bulk crystals in HSE06, plus any spin–orbit shift from r²SCAN in VASP, lined up by the atoms' potentials in each slab's middle, and followed to the interface along any field there.", "check_against_measurements": {"summary": "The valence offsets were compared with published measurements on 103 pairs, whatever face was measured, and the conduction offsets on 40, many of them derived from measured gaps. They were 0.91 and 0.93 eV off (root mean square). Half of the valence offsets were within 0.38 eV, but 19 missed by over 1 eV, and the worst by 3.9 eV. Sorted afterwards, those with a face that is said to be made neutral by a partly filled plane, or with a warning of a field, did no better than predicting no change, and those with a gap of over 6 eV were about 1.2 eV off. The work and the dipole are unchecked. About a fifth of the library was added after this comparison: most of its magnets, ordered alloys and semimetals, every crystal of over 24 atoms, and those with Pr, Nd or a noble gas.", "properties": {"valence offset": {"bar": "missed, with a mean error in a change of 0.92 eV, against a bar of 0.35 and 1.76 for predicting no change", "least_change_taken_as_resolved": "0.95 eV"}, "conduction offset": {"bar": "missed, with a mean error in a change of 0.70 eV, against a bar of 0.35 and 1.42 for predicting no change", "least_change_taken_as_resolved": "0.95 eV"}}}, "known_limit": "Our DFT code often warns that a k-mesh, which is shifted off Γ, lacks the crystal's symmetry. For 107 bulk crystals with that warning, the HSE06 gaps were within 0.1 eV of VASP's. Its effect on the slabs is untested.", "warnings": ["HSE06 can miss a magnet's gap by over 1 eV. It makes those of iron(III)'s and chromium(III)'s oxides too wide, and those of manganese(II)'s compounds too narrow.", "Nothing tests how far the two crystals would react in time, or whether this interface could be grown. Other faces, endings or oxygen contents can give very different values."], "caution": "Some of these results are doubtful; see the notes after them.", "substrate": {"formula": "CdS", "space_group": "F-43m", "lattice_lengths_A": [5.862, 5.862, 5.862], "face": "(100)", "cells_in_the_ending": 2, "outer_planes_before_relaxing": "Cd, S₂ at 1.5 Å, Cd₂ at 2.9 Å", "on_the_relaxed_bare_face": "each element's outermost atom lies at a depth of 0.0 Å for Cd and 0.2 Å for S", "hse06_gap_eV": 2.11, "r2scan_rvv10_gap_without_spin_orbit_coupling_eV": 1.5, "spin_orbit_coupling_included": true, "bare_ionisation_energy_eV": 6.21, "bare_electron_affinity_eV": 4.1}, "film": {"formula": "RbMnF3", "space_group": "Pm-3m", "lattice_lengths_A": [4.2, 4.2, 4.2], "face": "(100)", "cells_in_the_ending": 1, "outer_planes_before_relaxing": "Mn₂F₄, Rb₂F₂ at 2.1 Å", "on_the_relaxed_bare_face": "each element's outermost atom lies at a depth of 0.0 Å for F, 0.0 Å for Mn and 2.1 Å for Rb", "space_group_note": "The group is that without the spins. The cell was relaxed in a magnetic order of lower symmetry.", "note": "The lattice lengths are the unstrained crystal's, and the bare levels the strained film's.", "hse06_gap_eV": 5.49, "r2scan_rvv10_gap_without_spin_orbit_coupling_eV": 3.63, "spin_orbit_coupling_included": false, "bare_ionisation_energy_eV": 6.22, "bare_electron_affinity_eV": 0.74}, "fit": "1 cell of RbMnF₃(100) on 2 of CdS(100), with [01-1] along [001], in 34.4 Å² and 82 atoms; the film is strained by −1.3% and −1.3% in the plane and +1.5% along its normal", "values": {"valence_offset_eV": 0.44, "conduction_offset_eV": 3.81, "work_of_separation_J_per_m2": 0.7, "shortest_distance_across_A": 2.27, "interface_dipole_eV": 0.45, "alignment": "staggered (type II), with the lower conduction edge in CdS and the higher valence edge in RbMnF₃"}, "standard_errors": {"valence_offset_eV": 0.2, "conduction_offset_eV": 0.2, "interface_dipole_eV": 0.2}, "definitions": {"valence_offset_eV": "The film's valence edge less the substrate's.", "conduction_offset_eV": "The film's conduction edge less the substrate's.", "work_of_separation_J_per_m2": "The energy to part the interface into two relaxed slabs, with the film still strained.", "shortest_distance_across_A": "The shortest distance between an atom of the substrate and one of the film.", "interface_dipole_eV": "How far joining raises the film's levels against the substrate's, from where a common vacuum level puts them.", "standard_errors": "Rough allowances for tied endings, a field in a slab, charge in r²SCAN's bands or a semimetal's gap on the k-mesh. They aren't statistical, and leave out the method's own error."}, "search": ["the learned potential PET-MAD, with D3's dispersion, relaxed 32 placings of 4 pairs of endings, and has a work of separation of 0.83 J/m² for this one", "CdS(100) is made neutral by a partly filled outer plane, and ends, before relaxing and in 2 cells of its face, in Cd, S₂ at 1.5 Å, Cd₂ at 2.9 Å", "RbMnF₃ ends, before relaxing and in one cell of its face, in Mn₂F₄, Rb₂F₂ at 2.1 Å", "the potential has no spin, and was given Zn in place of Mn"], "other_endings": ["in the same DFT with RbMnF₃ ending in Rb₂F₂, Mn₂F₄ at 2.1 Å, which ranks 0.32 J/m² behind: valence offset −0.10 eV, conduction offset +3.27 eV, dipole −1.48 eV and work of separation 0.50 J/m², with a bare ionisation energy of 4.84 eV for RbMnF₃ and F–Cd nearest across (its joined cell's furthest atom, of Cd, moved 1.01 Å; less sure, for a rearranged bare slab)", "in the same DFT with CdS ending in S, Cd₂ at 1.5 Å, S₂ at 2.9 Å, which ranks 0.67 J/m² behind: valence offset +0.90 eV, conduction offset +4.28 eV, dipole −0.69 eV and work of separation 0.33 J/m², with a bare ionisation energy of 7.82 eV for CdS and Mn–S nearest across (its joined cell's furthest atom, of S, moved 0.83 Å; less sure, for a field in a slab and charge in r²SCAN's own bands)"], "bonding": "shortest distance across 2.27 Å (F–Cd, the film's atom first); contacts within 1.17 times their covalent radii and 0.7 Å of both atoms' shortest: F–Cd 2.9 per nm² at 2.27 Å, Mn–S 5.8 per nm² at 2.69 Å", "magnetism": ["bulk RbMnF₃ is antiferromagnetic, with 4.6 µB on Mn, which came lowest from 4 collinear starts in VASP's r²SCAN before it was relaxed, by 14 meV for each magnetic atom; longer and non-collinear orders weren't tried, and the real crystal's may differ", "in our DFT code's spheres, which differ from VASP's, its magnetic atoms nearest the interface have 4.1 µB on Mn, against 4.1 µB on Mn at the bare face; inside the slab they have 4.1 to 4.2 µB on Mn", "RbMnF₃'s cells are counted as magnetic ones, and its slab's moments needn't cancel", "RbMnF₃'s edges leave out spin–orbit coupling", "with spins started as in the bulk, the joined cell has 0.0 µB, and its parts 0.0"], "moments_of_the_structures_atoms_bohr_magnetons": [0.0, -0.0, -0.0, 0.0, -0.0, -0.0, -0.0, -0.0, -0.0, -0.0, -0.0, -0.0, 0.0, 0.0, -0.0, 0.0, -0.0, 0.0, 0.0, -0.0, 0.0, 0.0, -0.0, -0.0, 0.0, 0.0, 0.0, -0.0, 0.0, 0.01, -0.01, -0.0, 0.0, 0.05, -0.0, -0.05, 4.05, -0.0, -0.0, -4.05, 0.0, 0.0, -0.0, 0.0, -0.0, -0.0, 4.11, 0.0, -0.0, -4.11, -0.0, 0.0, 0.0, 0.0, 0.0, -0.0, 4.17, 0.0, -0.0, -4.17, -0.0, 0.0, -0.0, 0.0, -0.0, -0.0, 4.16, 0.0, -0.0, -4.16, 0.0, -0.0, -0.0, 0.0, -0.0, -0.0, 4.06, 0.0, 0.0, -4.06, -0.0, 0.0], "structure": {"cell_A": [[4.145, 4.145, 0.0], [-4.145, 4.145, 0.0], [0.0, 0.0, 56.0]], "symbols": "Cd S S Cd Cd S S Cd Cd S S Cd Cd S S Cd Cd S S Cd Cd S S Cd Cd S S Cd Cd S S Cd Rb F Rb F Mn F F Mn F F Rb F Rb F Mn F F Mn F F Rb F Rb F Mn F F Mn F F Rb F Rb F Mn F F Mn F F Rb F Rb F Mn F F Mn F F", "substrate_atoms": 32, "positions_from_the_learned_potential_A": [[0.0, 8.28, 7.12], [1.82, 4.14, 7.32], [-1.82, 4.14, 7.32], [-2.07, 6.21, 8.81], [2.07, 6.22, 8.81], [0.0, 2.06, 10.3], [-0.0, 6.23, 10.3], [-0.0, 0.0, 11.74], [-0.0, 4.15, 11.74], [2.07, 4.15, 13.21], [-2.07, 4.15, 13.21], [-2.07, 6.22, 14.68], [-2.07, 2.07, 14.68], [-0.0, 2.07, 16.14], [-0.0, 6.22, 16.14], [-4.15, 4.15, 17.61], [0.0, 4.15, 17.61], [2.07, 4.15, 19.07], [-2.07, 4.15, 19.07], [2.07, 2.07, 20.54], [-2.07, 2.07, 20.54], [-0.0, 2.07, 22.0], [-0.0, 6.22, 22.0], [-4.15, 4.15, 23.47], [0.0, 4.15, 23.47], [2.06, 4.14, 24.92], [-2.06, 4.15, 24.92], [-2.07, 6.22, 26.4], [-2.07, 2.07, 26.4], [0.0, 1.8, 27.85], [0.0, 6.51, 27.84], [-0.01, 4.16, 28.14], [-2.05, 4.15, 48.85], [0.02, 2.08, 48.88], [2.1, 4.15, 48.85], [0.02, 6.22, 48.88], [0.02, 2.08, 46.9], [-4.12, 4.15, 46.88], [-2.05, 6.22, 46.89], [0.02, 6.22, 46.9], [0.02, 4.15, 46.89], [-2.05, 2.07, 46.89], [2.1, 4.15, 44.85], [0.02, 6.22, 44.87], [-2.05, 4.15, 44.84], [0.02, 2.08, 44.87], [0.03, 6.22, 42.84], [0.03, 4.15, 42.84], [-2.05, 2.08, 42.84], [0.03, 2.08, 42.84], [-4.12, 4.15, 42.84], [-2.05, 6.22, 42.84], [-2.05, 4.15, 40.71], [0.03, 2.08, 40.71], [2.1, 4.15, 40.71], [0.03, 6.22, 40.71], [0.03, 2.08, 38.58], [-4.12, 4.15, 38.58], [-2.05, 6.22, 38.58], [0.03, 6.22, 38.58], [0.03, 4.15, 38.58], [-2.05, 2.08, 38.58], [2.1, 4.15, 36.45], [0.03, 6.22, 36.45], [-2.05, 4.15, 36.45], [0.03, 2.08, 36.45], [0.02, 6.22, 34.43], [0.02, 4.15, 34.44], [-2.05, 2.08, 34.43], [0.02, 2.08, 34.43], [-4.13, 4.15, 34.42], [-2.05, 6.22, 34.43], [-2.03, 4.14, 32.39], [0.02, 2.11, 32.41], [2.07, 4.15, 32.39], [0.02, 6.19, 32.41], [0.02, 1.96, 30.39], [-4.13, 4.15, 30.54], [-2.05, 6.21, 30.37], [0.02, 6.34, 30.39], [0.02, 4.14, 30.35], [-2.06, 2.08, 30.37]], "relaxed_positions_A": [[0.0, 8.28, 7.12], [1.82, 4.14, 7.32], [-1.82, 4.14, 7.32], [-2.07, 6.21, 8.81], [2.07, 6.22, 8.81], [0.0, 2.06, 10.3], [-0.0, 6.23, 10.3], [0.0, 0.0, 11.74], [0.0, 4.15, 11.74], [2.07, 4.15, 13.21], [-2.07, 4.15, 13.21], [-2.07, 6.22, 14.68], [-2.07, 2.07, 14.68], [0.0, 2.07, 16.14], [0.0, 6.22, 16.14], [-4.15, 4.15, 17.61], [0.0, 4.15, 17.61], [2.07, 4.15, 19.07], [-2.07, 4.15, 19.07], [2.07, 2.07, 20.54], [-2.07, 2.07, 20.54], [0.0, 2.07, 22.0], [0.0, 6.22, 22.0], [-4.15, 4.15, 23.47], [0.0, 4.15, 23.47], [2.06, 4.15, 24.93], [-2.06, 4.15, 24.93], [-2.07, 6.22, 26.4], [-2.07, 2.07, 26.4], [0.0, 1.79, 27.87], [0.0, 6.5, 27.87], [-0.0, 4.14, 28.19], [-2.06, 4.14, 49.31], [0.01, 2.07, 49.34], [2.09, 4.15, 49.31], [0.01, 6.22, 49.34], [0.01, 2.07, 47.36], [-4.13, 4.15, 47.35], [-2.06, 6.22, 47.35], [0.01, 6.22, 47.36], [0.01, 4.15, 47.35], [-2.06, 2.07, 47.35], [2.09, 4.15, 45.31], [0.02, 6.22, 45.33], [-2.06, 4.15, 45.31], [0.02, 2.07, 45.33], [0.02, 6.22, 43.3], [0.02, 4.15, 43.3], [-2.06, 2.08, 43.3], [0.02, 2.08, 43.3], [-4.13, 4.15, 43.3], [-2.06, 6.22, 43.3], [-2.06, 4.15, 41.17], [0.02, 2.08, 41.17], [2.09, 4.15, 41.17], [0.02, 6.22, 41.17], [0.02, 2.08, 39.04], [-4.13, 4.15, 39.04], [-2.06, 6.22, 39.04], [0.02, 6.22, 39.04], [0.02, 4.15, 39.04], [-2.06, 2.08, 39.04], [2.09, 4.15, 36.91], [0.02, 6.22, 36.91], [-2.06, 4.15, 36.91], [0.02, 2.08, 36.91], [0.02, 6.22, 34.79], [0.02, 4.15, 34.82], [-2.06, 2.07, 34.79], [0.02, 2.08, 34.78], [-4.13, 4.15, 34.77], [-2.06, 6.22, 34.79], [-2.04, 4.15, 32.67], [0.02, 2.14, 32.66], [2.07, 4.15, 32.67], [0.02, 6.16, 32.66], [0.02, 1.99, 30.55], [-4.13, 4.14, 30.8], [-2.06, 6.22, 30.57], [0.02, 6.3, 30.55], [0.02, 4.15, 30.46], [-2.05, 2.08, 30.57]], "largest_force_eV_per_A": 0.041}, "notes_on_the_results": {"warnings": ["CdS's bare levels, and so the dipole, are those of its partly filled plane, and may be far from a real surface's. So may the line-up, where the crystals hardly bond.", "The slab of RbMnF₃ carries a field, by which its levels are put 0.25 eV higher at the interface than in its middle. The values are less sure for that.", "In r²SCAN's narrower gaps the two crystals' bands overlap, so charge that passes between them may make the offsets too small.", "Alone, the slab of CdS has rearranged, moving an atom of Cd by 1.2 Å, much as in the joined cell. Its bare levels are that slab's, and the work is measured against it."]}, "run_times": ["structure search with the learned potential PET-MAD and D3 (82 atoms): 244 s on 16 vCPUs (Intel Xeon).", "r²SCAN+rVV10 potentials and edges of a bulk crystal in our DFT code, 2 runs (2 to 10 atoms): 13 to 14 s each on 16 vCPUs (Intel Xeon).", "HSE06 band edges of a bulk crystal in our DFT code, 2 runs (2 to 10 atoms): 7 to 15 s each on 16 vCPUs (AMD EPYC, Intel Xeon).", "r²SCAN+rVV10 relaxation of a slab in our DFT code, 7 runs (32 to 82 atoms): 36 to 3,762 s each on 16 vCPUs (Intel Xeon).", "r²SCAN+rVV10 single point of a slab in our DFT code, 7 runs (32 to 82 atoms): 18 to 794 s each on 16 vCPUs (AMD EPYC, Intel Xeon)."]}